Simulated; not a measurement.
{"formula": "Fr3Hg2F7", "space_group": "I4/mmm", "property": "relaxed structure and formation energy", "method": {"name": "r²SCAN", "program": "dft", "known_error": "On oxides and halides in our tests, it missed measured formation enthalpies by 0.07 eV per atom and volumes by 1% on average."}, "notes": ["A learned potential took the relaxation's first steps, and DFT finished it. No distortion of lower symmetry was looked for, except any that an order of spins or orbitals brings, so the crystal may be unstable against one.", "The values with spin–orbit coupling rest on a further run, with no atom moved. All the others leave it out.", "The hull is built from a list of measured and predicted phases of these elements, in the same method. Most of those were relaxed by a learned potential and then loosely by DFT, which in a few left the potential's cell as it was.", "A label such as Fr1 counts that element's sites, in the structure's order.", "The formation energy is relative to bcc Fr (a calculated form, as the solid has never been made), solid Hg and F₂ molecules.", "Our list of phases has no other structure of this formula, so none was compared.", "Nearly all the compounds of Fr from which the hull is built are copies of like elements' compounds, so a missing competing phase is likelier than usual.", "Francium has no stable isotope, so this crystal is radioactive.", "The gap of a halide in r²SCAN is typically 25 to 35% too narrow, by our tests.", "With spin–orbit coupling a gap in r²SCAN is usually too narrow, so it needn't be nearer the real one than the gap without."], "structure": {"cell": {"a": 4.649, "c": 24.07}, "sites": [["Fr", "2a", 0, 0, 0], ["Fr", "4e", 0, 0, 0.1842], ["Hg", "4e", 0, 0, 0.4047], ["F", "2b", 0, 0, 0.5], ["F", "4e", 0, 0, 0.3112], ["F", "8g", 0, 0.5, 0.0946]], "relaxed_in": "r²SCAN", "before_relaxation": {"source": "a guess, made by putting other elements into another crystal's structure, with its cell estimated from like compounds, by learned potentials and a fit to DFT's volumes", "space_group": "I4/mmm", "cell": {"a": 4.706, "c": 23.989}, "sites": [["Fr", "2a", 0, 0, 0], ["Fr", "4e", 0, 0, 0.1832], ["Hg", "4e", 0, 0, 0.403], ["F", "2b", 0, 0, 0.5], ["F", "4e", 0, 0, 0.3075], ["F", "8g", 0, 0.5, 0.095]]}}, "values": {"formation_energy_eV_per_atom": -2.283, "energy_above_hull_meV_per_atom": 0, "band_gap_eV": 1.83, "gap_is_direct": false, "least_direct_gap_eV": 3.4, "density_g_per_cm3": 7.68, "volume_Å3_per_atom": 21.68, "magnetic_order": "none", "formation_energy_with_spin_orbit_eV_per_atom": -2.275, "band_gap_with_spin_orbit_eV": 1.71, "least_direct_gap_with_spin_orbit_eV": 3.2, "dimensions_of_bonding": 3, "is_polar": false, "nearest_neighbours_Å": {"Hg–F": 2.25, "Fr–F": 3.06}, "neighbours": {"Fr1": "12 F (8 at 3.25 and 4 at 3.29 Å) [FrF₁₂ cuboctahedron]", "Fr2": "9 F (1 at 3.06, 4 at 3.17 and 4 at 3.29 Å)", "Hg": "6 F (1 at 2.25, 1 at 2.29 and 4 at 2.32 Å) [HgF₆ octahedron]", "F1": "2 Hg at 2.29 Å (180° apart) and 4 Fr at 3.29 Å", "F2": "1 Hg at 2.25 Å and 5 Fr (1 at 3.06 and 4 at 3.29 Å)", "F3": "2 Hg at 2.32 Å (179° apart) and 4 Fr (2 at 3.17 and 2 at 3.25 Å)"}, "shortest_distances_of_other_pairs_Å": {"Fr–Hg": 3.92}, "lowest_mixture_of_other_formulas": [{"formula": "Fr2HgF4", "space_group": "I4/mmm", "share_of_atoms": 0.583, "formation_energy_eV_per_atom": -2.364, "structure_is_by_analogy": true}, {"formula": "FrHgF3", "space_group": "Pm-3m", "share_of_atoms": 0.417, "formation_energy_eV_per_atom": -2.17, "structure_is_by_analogy": true}], "energy_above_that_mixture_meV_per_atom": 0}, "notes_on_the_results": {"notes": ["Through its 6 F, Hg shares corners with 5 Hg (Hg–F–Hg 179 to 180°). That count leaves out Fr.", "The relaxed crystal is itself among the listed phases, one built by analogy with a form of Cs₃Hg₂F₇.", "No moments survive from a start with parallel spins.", "The band gap is indirect, from the zone-boundary point k = (0.5, 0.5, 0.5) to Γ. The least direct gap lies at Γ. Here k is in the reciprocal axes of the conventional cell."]}, "run_times": {"relaxation_and_ground_state": ["The learned potential PET-MAD, first guess at the structure, which DFT may not use (12 atoms): 14 s on 4 vCPUs (AMD EPYC).", "r²SCAN single point, 3 runs (12 atoms): from 8 s (25 k-points) to 24 s (49 k-points, spin-polarised) on 4 vCPUs (AMD EPYC), summing to 55 s.", "r²SCAN relaxation (12 atoms, 49 k-points, 6 steps): 55 s on 4 vCPUs (AMD EPYC).", "r²SCAN single point with band energies, 3 runs (12 atoms, 49 k-points): from 15 s (bands at 24 k-points) to 25 s (bands at 49 k-points) on 4 vCPUs, summing to 61 s.", "r²SCAN+SOC single point with band energies, 2 runs (12 atoms, 25 k-points): 26 s (bands at 10 k-points) and 2.7 min (with a search for the band edges over many further k-points) on 16 vCPUs (AMD EPYC).", "Together these used 63 vCPU-minutes."]}}